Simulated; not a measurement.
{"material": "AlN with La on 50% of the cation sites, stress-free", "wanted": "its permittivity, stiffness and piezoelectric constants", "series": ["AlN with 24 X on cation sites, in a cell of 48 formula units, stress-free: the element X changes", "AlN with n La on cation sites, in a cell of 48 formula units, stress-free: the number n changes"], "method": "Plane-wave PAW DFT, at 0 K, in a neutral periodic cell of 48 formula units, Al24La24N48, with a smooth cutoff centred at 570 eV. Structures were searched with the learned potential PET-MAD, and relaxed on the forces of r²SCAN+rVV10. The cations are in one fixed quasi-random arrangement. The cell's a and c are relaxed, and it keeps its hexagonal shape.", "phases": {"wurtzite": {"not_found": "It stayed polar, but distorted past our own limit of 0.40 Å rms. It ended with a mean buckling of 0.58 Å, 1 column flat, and its atoms 0.46 Å rms sideways from their sites."}}, "run_times": ["one phase's search with PET-MAD, and its r²SCAN+rVV10 relaxations (96 atoms): 562 s on 4 vCPUs (AMD EPYC).", "one phase's search with PET-MAD, and its r²SCAN+rVV10 relaxations (96 atoms): 418 s on 8 vCPUs (AMD EPYC)."]}